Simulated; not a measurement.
{"property": "energy of slip along a plane", "host": "CdTe", "host_structure": "zinc-blende", "slip": "slip by 1/6[1 1 -2] on (1 1 1), in the glide set", "condition": "2×10²⁰ free electrons per cm³", "series": ["The slip by 1/6[1 1 -2] on (1 1 1), in the glide set in zinc-blende CdTe, by free carriers"], "definition": "It's the generalised stacking-fault energy: the excess over the perfect crystal, for each unit of area, as the crystal above a plane slips on that below. Its highest value is the unstable fault energy, and isn't a dislocation's Peierls barrier. On the straight path the atoms and the cell relax only along the normal. No atom relaxes along the vector, and the plane keeps its smallest cell, so a lower route may exist. The carriers have a uniform background of opposite charge in place of dopants, in the neutral crystal's lattice. The smearing weakens their binding, and a deep level can draw only on the carriers of this short cell.", "method": "r²SCAN, with plane waves and PAW, in a leaning periodic cell of 12 atoms with no vacuum, and one slip plane in its 23 Å. The learned potential PET-MAD mapped 99 shifts, up to 0.9 Å to either side of the straight path, in the unstrained neutral crystal. It found no route over 4% lower, and r²SCAN's top fell by under 2% when it was shaken and freed sideways. The plane waves faded out smoothly about a cutoff of 390 eV, with Gaussian smearing of 0.1 eV, and energies are taken to zero width. It was relaxed on 8×8×1 k-points, and its energy is on 18×18×2. The DFT code's search for lower electronic states ran on each final structure, and included magnetic ones. HSE06, PBEsol and LDA repeated the highest points and the end as single points on r²SCAN's structures, at 300, 300 and 300 eV. The structures were scaled by 0.990 for PBEsol and 0.977 for LDA, which brings the pure host to that functional's own volume. HSE06 took the coarser mesh, and its energies add r²SCAN's change from that to the finer one. There is no spin–orbit coupling, and no vibration or temperature. Neighbours are listed out to 3.46 Å, or to 1.22 times the nearest one's distance if that is more.", "known_errors": "The energy of slip hasn't been checked against measurements. Cells half as long again moved six curves' tops by 0.3% on average. A search on a wider grid, with about four times the points, found no lower unbroken path for any of 20 curves drawn at random. The effect of strain or of carriers hasn't been checked against measurements.", "geometry_r2SCAN": {"vector_in_the_printed_cells_ang": [2.318, 1.338, 0.0], "its_length_ang": 2.677, "gap_between_the_atomic_planes_ang": 0.946}, "straight_path": {"highest_energy_mJ_per_m2": {"r2SCAN": 502, "HSE06": 492, "PBEsol": 541, "LDA": 600}, "agreement": "The methods agree on the sign. They span 108, or 20% of their mean size.", "its_share_of_the_vector": 0.5, "steepest_slope_r2SCAN_GPa": 6.31, "curve_r2SCAN": {"share_of_the_vector": [0.1, 0.2, 0.3, 0.4, 0.5, 0.6, 0.7, 0.8, 0.9, 1.0], "energy_mJ_per_m2": [94.6, 259, 394, 475, 502, 477, 398, 266, 104, 11.1], "restoring_stress_GPa": [5.82, 5.89, 4.05, 1.98, 0.04, -1.9, -3.96, -5.79, -5.71, 0.0], "expansion_along_the_normal_ang": [0.06, 0.18, 0.28, 0.35, 0.37, 0.34, 0.28, 0.2, 0.08, 0.02], "shortest_distance_across_the_plane_ang": ["Te–Cd 2.75", "Te–Cd 2.71", "Te–Cd 2.70", "Te–Cd 2.70", "Te–Cd 2.69", "Te–Cd 2.70", "Te–Cd 2.70", "Te–Cd 2.72", "Te–Cd 2.75", "Te–Cd 2.84"]}, "at_the_highest_point_r2SCAN": {"on_the_coarser_mesh_mJ_per_m2": 502, "nearest_inequivalent_atoms": [{"element": "Te", "height_ang": -4.45, "neighbours_ang": "1 Cd at 2.828, 3 Cd at 2.840", "bader_charge_e": -0.61}, {"element": "Cd", "height_ang": -3.5, "neighbours_ang": "1 Te at 2.818, 3 Te at 2.840", "bader_charge_e": 0.63}, {"element": "Te", "height_ang": -0.69, "neighbours_ang": "2 Cd at 2.694, 1 Cd at 2.818", "bader_charge_e": -0.65}, {"element": "Cd", "height_ang": 0.69, "neighbours_ang": "2 Te at 2.694, 1 Te at 2.796", "bader_charge_e": 0.6}, {"element": "Te", "height_ang": 3.48, "neighbours_ang": "1 Cd at 2.796, 3 Cd at 2.842", "bader_charge_e": -0.61}, {"element": "Cd", "height_ang": 4.44, "neighbours_ang": "1 Te at 2.831, 3 Te at 2.842", "bader_charge_e": 0.61}], "cell_ang": [[4.637, 0.0, 0.0], [2.318, 4.016, 0.0], [1.159, 0.669, 23.084]], "atoms_ang": ["Cd 2.318 1.339 0.404", "Te 2.318 1.339 3.233", "Cd 4.637 2.677 4.192", "Te 4.637 2.677 7.021", "Cd 6.955 4.016 7.969", "Te 6.955 4.016 10.787", "Cd 3.478 2.008 12.159", "Te 3.478 2.008 14.955", "Cd 5.796 3.346 15.911", "Te 5.796 3.346 18.741", "Cd 1.159 0.669 19.700", "Te 1.159 0.669 22.530"]}}, "energy_at_the_straight_path's_end_mJ_per_m2": {"r2SCAN": 11.1, "HSE06": 10.6, "PBEsol": 13.6, "LDA": 16.3}, "perfect_crystal_r2SCAN": {"space_group": "F-43m (216)", "unstrained_cell_to_which_the_indices_refer": {"a_ang": 6.558, "b_ang": 6.558, "c_ang": 6.558, "alpha": 90.0, "beta": 90.0, "gamma": 90.0}, "bulk_modulus_at_fixed_shape_and_sites_GPa": 40, "unstrained_gap_eV": 1.17, "atoms": [{"element": "Cd", "neighbours_ang": "4 Te at 2.839", "bader_charge_e": 0.61}, {"element": "Te", "neighbours_ang": "4 Cd at 2.839", "bader_charge_e": -0.62}]}, "run_times": ["r²SCAN relaxation of the perfect crystal, in the DFT code (2 atoms): 9 s on 8 vCPUs (AMD EPYC).", "a search of paths of slip on the learned potential PET-MAD (6 atoms): 28 s on 16 vCPUs (AMD EPYC).", "r²SCAN single points of the perfect crystal, in the DFT code (12 atoms): 112 s on 8 vCPUs (AMD EPYC 9755).", "r²SCAN relaxations and single points along a slip, in the DFT code, 2 runs (12 atoms): 300 to 860 s each on 16 vCPUs (AMD EPYC, Intel Xeon).", "HSE06 single points on r²SCAN's structures, in the DFT code (12 atoms): 252 s on 16 vCPUs (Intel Xeon 6975P-C).", "PBEsol search for the perfect crystal's volume, in the DFT code (2 atoms): 4 s on 8 vCPUs (AMD EPYC).", "PBEsol single points on r²SCAN's structures, in the DFT code (12 atoms): 124 s on 16 vCPUs (Intel Xeon 6975P-C).", "LDA search for the perfect crystal's volume, in the DFT code (2 atoms): 3 s on 8 vCPUs (AMD EPYC).", "LDA single points on r²SCAN's structures, in the DFT code (12 atoms): 103 s on 16 vCPUs (Intel Xeon)."]}